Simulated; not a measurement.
{"formula": "CsAg2TaS4", "space_group": "Ama2", "property": "orbital make-up of the electronic states", "method": {"name": "r²SCAN+rVV10, with Löwdin's projections of the states", "program": "our DFT code", "known_error": "In our tests on 61 crystals, our DFT code and VASP agreed within 0.05 eV on a centre and 1 point on a share nine times in ten, but another choice of orbitals often changes a share by 10 to 60% of itself, and typically moves a centre by 0.1 eV, or by 0.3 for an early metal's d and 0.7 for a metal's p."}, "notes": ["Our DFT code projects the states on free atoms' orbitals, made orthogonal by Löwdin's method, and our own script averages over energy, so counts and shares are approximate.", "A shell's centre is the mean energy of the middle 80% of its filled states, over all its element's atoms, and its marks are the means around their 10% and 90% points. Its count includes its share of the bonds, so a formally empty shell has one too.", "Energies are from the valence-band top, and states are counted down to −12 eV, or −17 for Cs 5p, Ta 5d and S 3p. A shell may have gaps between its marks, so its centre is a mean and needn't be a level. Weight in a distant band can pull a mark far out, and the centre too.", "The shares of the highest filled and the lowest empty state are means over any states that are degenerate with them. Those within 0.3 eV can differ, since a flatter band nearby can outweigh that state.", "The rest of the states lies in shells that aren't named, such as most elements' outer s, or in no orbital, as between the atoms. Most metals' empty p shells aren't projected on, so their neighbours' counts and shares take in part of that weight.", "The empty d shell of Cs isn't projected on, so the other atoms' shares take in part of that weight.", "These states are calculated without spin–orbit coupling, which would split Cs 5p and Ta 5d.", "The remaining notes are on the crystal's structure and ground state.", "r²SCAN+rVV10 puts Cu's and Ag's filled d levels too high, so such a compound's gap is typically 0.6 to 1.1 eV too narrow, and can close."], "values": {"filled_shells": {"Cs 5p": {"electrons_per_atom": 6.0, "centre_eV": -7.98, "lower_mark_eV": -8.0, "upper_mark_eV": -7.9}, "Ag 4d": {"electrons_per_atom": 9.7, "centre_eV": -3.57, "lower_mark_eV": -4.8, "upper_mark_eV": -1.6}, "Ta 5d": {"electrons_per_atom": 3.8, "centre_eV": null, "lower_mark_eV": null, "upper_mark_eV": -1.8}, "S 3p": {"electrons_per_atom": 4.7, "centre_eV": -2.64, "lower_mark_eV": -4.7, "upper_mark_eV": -0.5}}, "shares_within_0.3_eV_of_the_valence_band_top_percent": {"S 3p": 71, "Ag 4d": 25, "Ta 5d": 1, "the rest": 3}, "shares_within_0.3_eV_of_the_conduction_band_bottom_percent": {"Ta 5d": 54, "S 3p": 28, "Ag 4d": 3, "the rest": 15}, "shares_of_the_highest_filled_state_percent": {"S 3p": 72, "Ag 4d": 25, "Ta 5d": 1, "the rest": 2}, "shares_of_the_lowest_empty_state_percent": {"Ta 5d": 52, "S 3p": 24, "Ag 4d": 2, "the rest": 21}}, "structure": {"cell": {"a": 7.829, "b": 19.277, "c": 5.968}, "sites": [["Cs", "4b", 0.25, 0.1771, 0], ["Ag", "4a", 0, 0, 0.3146], ["Ag", "4b", 0.25, 0.3863, 0.2527], ["Ta", "4b", 0.25, 0.3843, 0.752], ["S", "4b", 0.25, 0.2883, 0.5319], ["S", "4b", 0.25, 0.4848, 0.5348], ["S", "8c", 0.0073, 0.3797, 0.9726]], "relaxed_in": "r²SCAN+rVV10", "starting_structure": "a guess, made by putting other elements into another crystal's structure, and relaxing or resizing it with learned potentials"}, "ground_state": {"method": "r²SCAN+rVV10", "program": "our DFT code", "energy_above_hull_meV_per_atom": 0, "magnetic_order": "none"}, "notes_on_the_results": {"notes": ["Part of Ta 5d lies far down, among the s bands, which pull its lower mark down to −9.2 eV, and can pull its centre too, which comes out at −3.35 eV, so neither is given as a value.", "The highest energy at which Cs 5p holds most of the states is −7.89 eV, and the next band begins 2.50 eV above that."]}, "run_times": {"this_property": ["Our DFT code, r²SCAN+rVV10 single point with density of states (16 atoms, 100 k-points, 700-point k-mesh for the density of states): 3.1 min on 16 vCPUs (Intel Xeon)."]}}